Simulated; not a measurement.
{"formula": "CaAs4", "space_group": "P4_12_12", "property": "band gap", "method": {"name": "HSE06, without phonons or spin–orbit coupling, but for the values that name the coupling", "program": "dft", "known_error": "In our tests on 150 semiconductors to which it gave 1 to 4 eV, HSE06 missed the measured gap by 0.3 eV on average, and was up to about 1 eV too narrow in ionic ones."}, "notes": ["HSE06's band edges were sought on its k-mesh, at points where the ground state's bands lie at or near their edges, and where its own levels pointed to a narrower gap. So a place that symmetry doesn't fix is usually taken from those bands, and is only rough.", "Coordinates of k are in the reciprocal axes of the conventional cell."], "values": {"band_gap_eV": 1.73, "gap_type": "indirect", "valence_top_at": "near k = (0.33, 0.33, 0)", "conduction_bottom_at": "near k = (0.11, 0.11, 0.06)", "least_direct_gap_eV": 1.78, "least_direct_gap_at": "near k = (0.11, 0.11, 0.06)", "band_gap_with_spin_orbit_eV": 1.72}, "structure": {"cell": {"a": 5.671, "c": 16.673}, "sites": [["Ca", "4a", 0.208, 0.208, 0], ["As", "8b", 0.0045, 0.0916, 0.6237], ["As", "8b", 0.0852, 0.6796, 0.7994]], "relaxed_in": "r²SCAN+rVV10", "starting_structure": "a guess, made by putting other elements into another crystal's structure, and relaxing or resizing it with learned potentials"}, "ground_state": {"method": "r²SCAN+rVV10", "program": "dft", "energy_above_hull_meV_per_atom": 47, "band_gap_eV": 1.24, "magnetic_order": "none"}, "notes_on_the_results": {"notes": ["The gap with spin–orbit coupling is HSE06's, less the 0.01 eV that the coupling takes from the gap in r²SCAN on this structure."]}, "run_times": {"this_property": ["HSE06 single point with band energies (20 atoms, 36 k-points, bands at 7 k-points): 67 s on 32 vCPUs (AMD EPYC).", "r²SCAN single point, 2 runs (20 atoms): 17 s (16 k-points) and 40 s (100 k-points) on 4 vCPUs (AMD EPYC).", "r²SCAN single point with band energies, 3 runs (20 atoms, 16 k-points): from 15 s (bands at 22 k-points) to 21 s (bands at 39 k-points) on 16 vCPUs (AMD EPYC), summing to 54 s.", "r²SCAN+SOC single point with band energies (20 atoms, 16 k-points, with a search for the band edges over many further k-points): 2.5 min on 16 vCPUs (AMD EPYC).", "Together these used 94 vCPU-minutes.", "Of these, the runs added for a study of the band edges with spin–orbit coupling (methods run: r²SCAN, r²SCAN+SOC) used 59 vCPU-minutes.", "A calculation may also rest on runs that weren't added for it."]}}